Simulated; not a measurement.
{"material": "F-43m SiC(110) on F-43m YNiBi(110)", "family": "junctions of semiconductors and insulators", "design": {"substrate": "YNiBi", "film": "SiC", "fit": 1}, "method": "One abrupt interface between two stoichiometric slabs in vacuum, at 0 K, with the film strained to the substrate. Indices are on the axes of each space group's standard setting. Each crystal was relaxed beforehand in r²SCAN+rVV10 in VASP. The learned potential PET-MAD ranked its faces and endings, and with D3 chose the arrangement, and but for magnetic metals and some other magnets set the film's thinning and inner displacements and each slab's far face, which DFT holds as they are. r²SCAN+rVV10 in our DFT code (PAW, 480 eV, dipole correction) relaxed up to 6 Å on each side of the interface, and the same atoms of each slab alone, for up to three pairs of endings. The values are those of the pair with the highest work of separation less the cost of its two cuts, which is the potential's less what the bare slabs gain in DFT. Band edges are those of the unstrained bulk crystals in HSE06, plus any spin–orbit shift from r²SCAN in VASP, lined up by the atoms' potentials in each slab's middle, and followed to the interface along any field there.", "check_against_measurements": {"summary": "The valence offsets were compared with published measurements on 103 pairs, whatever face was measured, and the conduction offsets on 40, many of them derived from measured gaps. They were 0.91 and 0.93 eV off (root mean square). Half of the valence offsets were within 0.38 eV, but 19 missed by over 1 eV, and the worst by 3.9 eV. Sorted afterwards, those with a face that is said to be made neutral by a partly filled plane, or with a warning of a field, did no better than predicting no change, and those with a gap of over 6 eV were about 1.2 eV off. The work and the dipole are unchecked. About a fifth of the library was added after this comparison: most of its magnets, ordered alloys and semimetals, every crystal of over 24 atoms, and those with Pr, Nd or a noble gas.", "properties": {"valence offset": {"bar": "missed, with a mean error in a change of 0.92 eV, against a bar of 0.35 and 1.76 for predicting no change", "least_change_taken_as_resolved": "0.95 eV"}, "conduction offset": {"bar": "missed, with a mean error in a change of 0.70 eV, against a bar of 0.35 and 1.42 for predicting no change", "least_change_taken_as_resolved": "0.95 eV"}}}, "known_limit": "Our DFT code often warns that a k-mesh, which is shifted off Γ, lacks the crystal's symmetry. For 107 bulk crystals with that warning, the HSE06 gaps were within 0.1 eV of VASP's. Its effect on the slabs is untested.", "warnings": ["Spin–orbit coupling may close or invert YNiBi's gap, which these edges don't allow for, so they may be out by a few tenths of an eV.", "Nothing tests how far the two crystals would react in time, or whether this interface could be grown. Other faces, endings or oxygen contents can give very different values."], "caution": "Some of these results are doubtful; see the notes after them.", "substrate": {"formula": "YNiBi", "space_group": "F-43m", "lattice_lengths_A": [6.427, 6.427, 6.427], "face": "(110)", "cells_in_the_ending": 1, "outer_planes_before_relaxing": "YNiBi, YNiBi at 2.3 Å", "on_the_relaxed_bare_face": "each element's outermost atom lies at a depth of 0.0 Å for Bi, 0.2 Å for Y and 0.4 Å for Ni", "hse06_gap_eV": 0.22, "r2scan_rvv10_gap_without_spin_orbit_coupling_eV": 0.3, "spin_orbit_coupling_included": true, "bare_ionisation_energy_eV": 3.68, "bare_electron_affinity_eV": 3.46}, "film": {"formula": "SiC", "space_group": "F-43m", "lattice_lengths_A": [4.35, 4.35, 4.35], "face": "(110)", "cells_in_the_ending": 1, "outer_planes_before_relaxing": "SiC, SiC at 1.5 Å", "on_the_relaxed_bare_face": "each element's outermost atom lies at a depth of 0.0 Å for C and 0.2 Å for Si", "note": "The lattice lengths are the unstrained crystal's, and the bare levels the strained film's.", "hse06_gap_eV": 2.22, "r2scan_rvv10_gap_without_spin_orbit_coupling_eV": 1.68, "spin_orbit_coupling_included": false, "bare_ionisation_energy_eV": 7.04, "bare_electron_affinity_eV": 4.82}, "fit": "2 cells of SiC(110) on 1 of YNiBi(110), with [001] along [1-10], in 29.2 Å² and 78 atoms; the film is strained by +4.5% and +4.5% in the plane and −1.1% along its normal", "values": {"valence_offset_eV": -2.08, "conduction_offset_eV": -0.08, "work_of_separation_J_per_m2": 2.52, "shortest_distance_across_A": 2.0, "interface_dipole_eV": 1.28, "alignment": "between types I and II, as the two conduction edges are nearly level"}, "standard_errors": {}, "definitions": {"valence_offset_eV": "The film's valence edge less the substrate's.", "conduction_offset_eV": "The film's conduction edge less the substrate's.", "work_of_separation_J_per_m2": "The energy to part the interface into two relaxed slabs, with the film still strained.", "shortest_distance_across_A": "The shortest distance between an atom of the substrate and one of the film.", "interface_dipole_eV": "How far joining raises the film's levels against the substrate's, from where a common vacuum level puts them."}, "search": ["the learned potential PET-MAD, with D3's dispersion, relaxed 32 placings, and has a work of separation of 2.46 J/m² for this one", "YNiBi ends, before relaxing and in one cell of its face, in YNiBi, YNiBi at 2.3 Å", "SiC ends, before relaxing and in one cell of its face, in SiC, SiC at 1.5 Å"], "other_endings": [], "bonding": "shortest distance across 2.00 Å (C–Ni, the film's atom first); contacts within 1.17 times their covalent radii and 0.7 Å of both atoms' shortest: C–Ni 3.4 per nm² at 2.00 Å, Si–Ni 6.8 per nm² at 2.36–2.63 Å, C–Y 3.4 per nm² at 2.48 Å, Si–Bi 3.4 per nm² at 2.91 Å, Si–Y 6.8 per nm² at 2.96–3.02 Å", "structure": {"cell_A": [[4.545, 0.0, 0.0], [0.0, 6.427, 0.0], [0.0, 0.0, 53.76]], "symbols": "Y Ni Bi Y Ni Bi Y Ni Bi Y Ni Bi Y Ni Bi Y Ni Bi Y Ni Bi Y Ni Bi Y Ni Bi Y Ni Bi Si C Si C Si C Si C Si C Si C Si C Si C Si C Si C Si C Si C Si C Si C Si C Si C Si C Si C Si C Si C Si C Si C Si C Si C", "substrate_atoms": 30, "positions_from_the_learned_potential_A": [[2.27, 3.21, 7.46], [4.54, 1.53, 7.62], [2.27, 0.04, 7.29], [4.54, 6.43, 9.68], [2.27, 4.82, 9.67], [4.54, 3.23, 9.7], [2.27, 3.21, 11.98], [0.0, 1.61, 11.98], [2.27, 0.0, 11.98], [0.0, 0.0, 14.25], [2.27, 4.82, 14.25], [0.0, 3.21, 14.25], [2.27, 3.21, 16.52], [0.0, 1.61, 16.52], [2.27, 0.0, 16.52], [0.0, 0.0, 18.79], [2.27, 4.82, 18.79], [0.0, 3.21, 18.79], [2.27, 3.21, 21.07], [0.0, 1.61, 21.07], [2.27, 0.0, 21.07], [0.01, 6.41, 23.36], [2.28, 4.83, 23.33], [4.54, 3.2, 23.32], [2.25, 3.23, 25.55], [4.54, 1.59, 25.61], [2.32, 0.02, 25.69], [0.31, 0.25, 28.12], [2.34, 4.84, 28.11], [4.5, 3.38, 27.7], [0.27, 4.66, 46.29], [4.02, 3.05, 46.47], [2.77, 3.05, 45.1], [1.69, 4.66, 45.08], [0.49, 4.66, 43.5], [3.91, 3.06, 43.52], [2.77, 3.06, 42.0], [1.65, 4.66, 42.0], [0.49, 4.66, 40.48], [3.91, 3.06, 40.48], [2.76, 3.06, 38.96], [1.64, 4.66, 38.96], [0.49, 4.66, 37.44], [3.91, 3.06, 37.44], [2.76, 3.06, 35.92], [1.64, 4.66, 35.92], [0.49, 4.66, 34.4], [3.92, 3.06, 34.4], [2.76, 3.06, 32.89], [1.64, 4.66, 32.88], [0.47, 4.65, 31.36], [3.93, 3.05, 31.36], [2.67, 3.03, 29.93], [1.69, 4.66, 29.98], [0.27, 1.45, 46.29], [4.02, 6.27, 46.47], [2.77, 6.27, 45.1], [1.69, 1.45, 45.08], [0.49, 1.45, 43.5], [3.91, 6.27, 43.52], [2.77, 6.27, 42.0], [1.65, 1.45, 42.0], [0.49, 1.45, 40.48], [3.91, 6.27, 40.48], [2.76, 6.27, 38.96], [1.64, 1.45, 38.96], [0.49, 1.45, 37.44], [3.91, 6.27, 37.44], [2.76, 6.27, 35.92], [1.64, 1.45, 35.92], [0.49, 1.45, 34.4], [3.92, 6.27, 34.4], [2.76, 6.27, 32.88], [1.65, 1.45, 32.89], [0.51, 1.46, 31.35], [3.97, 6.28, 31.35], [2.64, 6.25, 30.01], [1.68, 1.42, 29.87]], "relaxed_positions_A": [[2.27, 3.21, 7.46], [4.54, 1.53, 7.62], [2.27, 0.04, 7.29], [4.54, 6.43, 9.68], [2.27, 4.82, 9.67], [4.54, 3.23, 9.7], [2.27, 3.21, 11.98], [0.0, 1.61, 11.98], [2.27, 0.0, 11.98], [0.0, 0.0, 14.25], [2.27, 4.82, 14.25], [0.0, 3.21, 14.25], [2.27, 3.21, 16.52], [0.0, 1.61, 16.52], [2.27, 0.0, 16.52], [0.0, 0.0, 18.79], [2.27, 4.82, 18.79], [0.0, 3.21, 18.79], [2.27, 3.21, 21.07], [0.0, 1.61, 21.07], [2.27, 0.0, 21.07], [0.01, 6.43, 23.36], [2.28, 4.84, 23.34], [4.54, 3.22, 23.31], [2.24, 3.24, 25.54], [4.55, 1.6, 25.59], [2.32, 0.03, 25.69], [0.32, 0.3, 28.12], [2.29, 4.85, 28.1], [4.49, 3.4, 27.69], [0.27, 4.63, 46.31], [4.02, 3.03, 46.49], [2.77, 3.03, 45.12], [1.68, 4.63, 45.1], [0.49, 4.63, 43.52], [3.91, 3.03, 43.54], [2.77, 3.03, 42.02], [1.65, 4.64, 42.03], [0.49, 4.64, 40.5], [3.91, 3.03, 40.5], [2.76, 3.03, 38.98], [1.64, 4.64, 38.98], [0.49, 4.64, 37.46], [3.91, 3.03, 37.46], [2.76, 3.03, 35.94], [1.64, 4.64, 35.94], [0.49, 4.63, 34.42], [3.91, 3.03, 34.42], [2.76, 3.02, 32.9], [1.64, 4.63, 32.89], [0.46, 4.62, 31.36], [3.92, 3.01, 31.37], [2.68, 3.0, 29.93], [1.7, 4.62, 29.99], [0.27, 1.42, 46.31], [4.02, 6.24, 46.49], [2.77, 6.24, 45.12], [1.68, 1.42, 45.1], [0.49, 1.42, 43.52], [3.91, 6.24, 43.54], [2.77, 6.24, 42.02], [1.65, 1.42, 42.03], [0.49, 1.42, 40.5], [3.91, 6.24, 40.5], [2.76, 6.24, 38.98], [1.64, 1.42, 38.98], [0.49, 1.42, 37.46], [3.91, 6.24, 37.46], [2.76, 6.24, 35.94], [1.64, 1.42, 35.94], [0.49, 1.42, 34.42], [3.91, 6.24, 34.41], [2.76, 6.24, 32.89], [1.64, 1.42, 32.91], [0.52, 1.44, 31.36], [3.97, 6.25, 31.36], [2.64, 6.22, 29.99], [1.68, 1.4, 29.89]], "largest_force_eV_per_A": 0.023}, "notes_on_the_results": {"warnings": ["Alone, the slab of SiC has states deep in its gap, as a face that isn't fully reconstructed does. Its bare levels, the dipole and the work may therefore be far from a real surface's, and so may the line-up where the crystals hardly bond."]}, "run_times": ["structure search with the learned potential PET-MAD and D3 (78 atoms): 199 s on 16 vCPUs (AMD EPYC).", "r²SCAN+rVV10 potentials and edges of a bulk crystal in our DFT code, 2 runs (2 to 3 atoms): 6 to 10 s each on 16 vCPUs (AMD EPYC, Intel Xeon).", "HSE06 band edges of a bulk crystal in our DFT code, 2 runs (2 to 3 atoms): 8 to 12 s each on 16 vCPUs (AMD EPYC, Intel Xeon).", "r²SCAN+rVV10 relaxation of a slab in our DFT code, 3 runs (30 to 78 atoms): 45 to 375 s each on 16 vCPUs (Intel Xeon).", "r²SCAN+rVV10 single point of a slab in our DFT code, 3 runs (30 to 78 atoms): 30 to 104 s each on 16 vCPUs (Intel Xeon)."]}